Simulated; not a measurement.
{"series": "Adsorption of F on H-ended Ge", "what_changes": "the face", "about": "These values are gathered from the members' own records, and the series may have further members that aren't given here. A pair of members is compared in the methods that have both. The methods disagree on it if two put it in opposite orders, each by more than any stated margin, and it's otherwise too close to tell if one is within that margin. Signs are counted likewise. A percentage is null where the mean size is within the margin. Agreement between methods doesn't show that they're right.", "quantities": [{"quantity": "adsorption energy, in eV", "methods_and_checks": ["Plane-wave PAW DFT, with one adsorbate in a periodic slab's cell. A learned potential proposed the poses, r²SCAN+rVV10 relaxed the best, and the other functionals took its lowest structure, which they relaxed again on metals and left as it was elsewhere, so another form may be lower in them. Each value is for the lowest structure found in which the adsorbate stays whole, counted from the clean slab and the free adsorbate, and is negative for binding. A member that reacted in every start, or in effect in its lowest structure, is missing. Reactions weren't searched for and no barrier was calculated, so a member with no remark on a lower product may be only metastable too. Members can also differ in their cell, as each one's coverage shows, and unlike surfaces in their slab's thickness and in how fully they're ended."], "members": [{"member": "Ge(100)-(2×1), with one H on each dimer atom", "note": "0.8 per nm²; F bonded to the surface's Ge at 1.78 Å, with 1 Ge–Ge bond of the slab opened; its class is unchecked against measurements", "r²SCAN+rVV10": -3.18, "rev-vdW-DF2": -3.35, "RPBE-D3": -3.12, "HSE06-D3": -2.98, "ωB97M-V": -3.12}, {"member": "Ge(110), with one H on each top Ge atom", "note": "0.7 per nm²; F bonded to the surface's Ge at 1.77 Å, with 1 Ge–Ge bond of the slab opened; the search also met a lower product of a reaction, at -3.05 eV in r²SCAN+rVV10; its class is unchecked against measurements", "r²SCAN+rVV10": -2.83, "rev-vdW-DF2": -3.11, "RPBE-D3": -2.88, "HSE06-D3": -2.62, "ωB97M-V": -2.68}, {"member": "Ge(111), with one H on each top Ge atom", "note": "0.8 per nm²; F bonded to the surface's Ge at 1.85 Å; on a denser k-mesh than usual; this state may have a partly filled band, so its energy may depend more than usual on the coverage; the search also met a lower product of a reaction, at -3.01 eV in r²SCAN+rVV10; its class is unchecked against measurements; its own record has a doubt", "r²SCAN+rVV10": -2.88, "rev-vdW-DF2": -3.28, "RPBE-D3": -2.9}], "agreement": {"margin": 0.05, "all methods": {"on_each_member's_sign": {"agree": 3, "disagree": 0}, "on_each_pair's_order": {"agree": 2, "disagree": 0, "too_close_to_tell": 1}}, "rev-vdW-DF2 against r²SCAN+rVV10": {"on_each_member's_sign": {"agree": 3, "disagree": 0}, "on_each_pair's_order": {"agree": 2, "disagree": 0, "too_close_to_tell": 1}, "mean_difference": -0.283, "mean_absolute_difference_as_percent_of_the_mean_size": 9.6, "mean_absolute_difference_in_changes_between_members_as_percent_of_their_mean_size": 65.7}, "RPBE-D3 against r²SCAN+rVV10": {"on_each_member's_sign": {"agree": 3, "disagree": 0}, "on_each_pair's_order": {"agree": 2, "disagree": 0, "too_close_to_tell": 1}, "mean_difference": -0.00333, "mean_absolute_difference_as_percent_of_the_mean_size": 1.5, "mean_absolute_difference_in_changes_between_members_as_percent_of_their_mean_size": 31.4}, "HSE06-D3 against r²SCAN+rVV10": {"on_each_member's_sign": {"agree": 2, "disagree": 0}, "on_each_pair's_order": {"agree": 1, "disagree": 0}, "mean_difference": 0.205, "mean_absolute_difference_as_percent_of_the_mean_size": 6.8, "mean_absolute_difference_in_changes_between_members_as_percent_of_their_mean_size": 2.9}, "ωB97M-V against r²SCAN+rVV10": {"on_each_member's_sign": {"agree": 2, "disagree": 0}, "on_each_pair's_order": {"agree": 1, "disagree": 0}, "mean_difference": 0.105, "mean_absolute_difference_as_percent_of_the_mean_size": 3.5, "mean_absolute_difference_in_changes_between_members_as_percent_of_their_mean_size": 25.7}}}]}